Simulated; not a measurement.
{"series": "The 180° wall on (11-20), the armchair inversion boundary, in AlN, on its own relaxed lattice, with a defect at (0.333, 0.667, 0) of the non-polar parent's cell, in a supercell of 240 sites", "what_changes": "the defect", "about": "These values are gathered from the members' own records, and the series may have further members that aren't given here. A pair of members is compared in the methods that have both. The methods disagree on it if two put it in opposite orders, each by more than any stated margin, and it's otherwise too close to tell if one is within that margin. Signs are counted likewise. A percentage is null where the mean size is within the margin. Agreement between methods doesn't show that they're right.", "quantities": [{"quantity": "the defect's binding energy to the wall, in eV", "methods_and_checks": ["Plane-wave PAW DFT at 0 K in the DFT code. The structures are r²SCAN+rVV10's, and the other methods are single points on those, scaled to their own lattices. No measured binding energy was found. In cells of 1.5 to 2.25 times the area, those of 54 cases in wurtzites changed on average by 7% of their mean size (one more took another form), three in PbTiO₃ by 27% and nine in HfO₂ by 23%."], "members": [{"member": "B in place of Al, neutral", "r²SCAN+rVV10": 0.212, "r²SCAN": 0.219, "PBEsol": 0.194, "LDA": 0.191, "HSE06": 0.218}, {"member": "Ba in place of Al, with a charge of −1", "note": "The lowest place is at an end of the range, so a deeper one may lie beyond it.", "r²SCAN+rVV10": 0.078, "r²SCAN": 0.079, "PBEsol": 0.062, "LDA": 0.065, "HSE06": 0.074}, {"member": "Be in place of Al, with a charge of −1", "r²SCAN+rVV10": 0.127, "r²SCAN": 0.128, "PBEsol": 0.117, "LDA": 0.12, "HSE06": 0.127}, {"member": "Ca in place of Al, with a charge of −1", "r²SCAN+rVV10": 0.045, "r²SCAN": 0.045, "PBEsol": 0.049, "LDA": 0.054, "HSE06": 0.042}, {"member": "Cd in place of Al, with a charge of −1", "r²SCAN+rVV10": 0.031, "r²SCAN": 0.032, "PBEsol": 0.024, "LDA": 0.024, "HSE06": 0.03}, {"member": "Ce in place of Al, with a charge of +1", "r²SCAN+rVV10": 0.055, "r²SCAN": 0.047, "PBEsol": 0.114, "LDA": 0.11, "HSE06": 0.061}, {"member": "Cr in place of Al, neutral", "note": "In LDA the filled and empty levels of one structure lie only 0.08 eV apart, so its charges may not be where they are named.", "r²SCAN+rVV10": 0.207, "r²SCAN": 0.205, "PBEsol": 0.226, "LDA": 0.236, "HSE06": 0.217}, {"member": "Er in place of Al, neutral", "r²SCAN+rVV10": 0.031, "r²SCAN": 0.032, "PBEsol": 0.024, "LDA": 0.025, "HSE06": 0.03}, {"member": "Fe in place of Al, neutral", "r²SCAN+rVV10": 0.006, "r²SCAN": 0.006, "PBEsol": 0.013, "LDA": 0.014, "HSE06": 0.005}, {"member": "Ga in place of Al, neutral", "r²SCAN+rVV10": 0.002, "r²SCAN": 0.002, "PBEsol": 0.001, "LDA": 0.001, "HSE06": 0.002}, {"member": "Gd in place of Al, neutral", "r²SCAN+rVV10": 0.037, "r²SCAN": 0.037, "PBEsol": 0.029, "LDA": 0.03, "HSE06": 0.035}, {"member": "Ge in place of Al, with a charge of +1", "r²SCAN+rVV10": -0.012, "r²SCAN": -0.012, "PBEsol": -0.009, "LDA": -0.009, "HSE06": -0.008}, {"member": "Hf in place of Al, with a charge of +1", "r²SCAN+rVV10": 0.013, "r²SCAN": 0.006, "PBEsol": 0.034, "LDA": 0.036, "HSE06": 0.028}, {"member": "In in place of Al, neutral", "r²SCAN+rVV10": 0.016, "r²SCAN": 0.016, "PBEsol": 0.012, "LDA": 0.011, "HSE06": 0.015}, {"member": "La in place of Al, neutral", "note": "The lowest place is at an end of the range, so a deeper one may lie beyond it.", "r²SCAN+rVV10": 0.052, "r²SCAN": 0.052, "PBEsol": 0.041, "LDA": 0.043, "HSE06": 0.048}, {"member": "Li in place of Al, with a charge of −2", "r²SCAN+rVV10": 0.12, "r²SCAN": 0.112, "PBEsol": 0.127, "LDA": 0.136, "HSE06": 0.122}, {"member": "Lu in place of Al, neutral", "r²SCAN+rVV10": 0.026, "r²SCAN": 0.026, "PBEsol": 0.02, "LDA": 0.021, "HSE06": 0.025}, {"member": "Mg in place of Al, with a charge of −1", "r²SCAN+rVV10": 0.019, "r²SCAN": 0.019, "PBEsol": 0.015, "LDA": 0.016, "HSE06": 0.018}, {"member": "Mn in place of Al, with a charge of −1", "r²SCAN+rVV10": 0.02, "r²SCAN": 0.02, "PBEsol": 0.013, "LDA": 0.012, "HSE06": 0.02}, {"member": "Nd in place of Al, neutral", "r²SCAN+rVV10": 0.044, "r²SCAN": 0.045, "PBEsol": 0.035, "LDA": 0.037, "HSE06": 0.042}, {"member": "Sc in place of Al, neutral", "r²SCAN+rVV10": 0.045, "r²SCAN": 0.038, "PBEsol": 0.065, "LDA": 0.07, "HSE06": 0.051}, {"member": "Si in place of Al, with a charge of +1", "r²SCAN+rVV10": 0.037, "r²SCAN": 0.037, "PBEsol": 0.038, "LDA": 0.038, "HSE06": 0.038}, {"member": "Sn in place of Al, with a charge of +1", "r²SCAN+rVV10": -0.001, "r²SCAN": 0.0, "PBEsol": -0.003, "LDA": -0.003, "HSE06": -0.001}, {"member": "Sr in place of Al, with a charge of −1", "note": "The lowest place is at an end of the range, so a deeper one may lie beyond it.", "r²SCAN+rVV10": 0.063, "r²SCAN": 0.063, "PBEsol": 0.05, "LDA": 0.052, "HSE06": 0.059}, {"member": "Ta in place of Al, with a charge of +2", "r²SCAN+rVV10": 0.018, "r²SCAN": 0.015, "PBEsol": 0.039, "LDA": 0.042, "HSE06": 0.028}, {"member": "Ti in place of Al, with a charge of +1", "r²SCAN+rVV10": 0.076, "r²SCAN": 0.073, "PBEsol": 0.094, "LDA": 0.096, "HSE06": 0.083}, {"member": "Y in place of Al, neutral", "r²SCAN+rVV10": 0.034, "r²SCAN": 0.034, "PBEsol": 0.039, "LDA": 0.04, "HSE06": 0.031}, {"member": "Yb in place of Al, neutral", "r²SCAN+rVV10": 0.028, "r²SCAN": 0.029, "PBEsol": 0.022, "LDA": 0.023, "HSE06": 0.027}, {"member": "Zn in place of Al, with a charge of −1", "r²SCAN+rVV10": 0.016, "r²SCAN": 0.016, "PBEsol": 0.012, "LDA": 0.012, "HSE06": 0.015}, {"member": "Zr in place of Al, with a charge of +1", "r²SCAN+rVV10": 0.037, "r²SCAN": 0.028, "PBEsol": 0.061, "LDA": 0.065, "HSE06": 0.052}, {"member": "a vacancy of Al, with a charge of −3", "r²SCAN+rVV10": 0.412, "r²SCAN": 0.387, "PBEsol": 0.426, "LDA": 0.442, "HSE06": 0.406}], "agreement": {"margin": 0.02, "all methods": {"on_each_member's_sign": {"agree": 20, "disagree": 0, "too_close_to_tell": 11}, "on_each_pair's_order": {"agree": 266, "disagree": 2, "too_close_to_tell": 197}}, "r²SCAN against r²SCAN+rVV10": {"on_each_member's_sign": {"agree": 21, "disagree": 0, "too_close_to_tell": 10}, "on_each_pair's_order": {"agree": 297, "disagree": 0, "too_close_to_tell": 168}, "mean_difference": -0.00187, "mean_absolute_difference_as_percent_of_the_mean_size": 4.5, "mean_absolute_difference_in_changes_between_members_as_percent_of_their_mean_size": 6.5}, "PBEsol against r²SCAN+rVV10": {"on_each_member's_sign": {"agree": 20, "disagree": 0, "too_close_to_tell": 11}, "on_each_pair's_order": {"agree": 276, "disagree": 1, "too_close_to_tell": 188}, "mean_difference": 0.0029, "mean_absolute_difference_as_percent_of_the_mean_size": 18.5, "mean_absolute_difference_in_changes_between_members_as_percent_of_their_mean_size": 23.0}, "LDA against r²SCAN+rVV10": {"on_each_member's_sign": {"agree": 21, "disagree": 0, "too_close_to_tell": 10}, "on_each_pair's_order": {"agree": 277, "disagree": 1, "too_close_to_tell": 187}, "mean_difference": 0.00503, "mean_absolute_difference_as_percent_of_the_mean_size": 20.7, "mean_absolute_difference_in_changes_between_members_as_percent_of_their_mean_size": 25.3}, "HSE06 against r²SCAN+rVV10": {"on_each_member's_sign": {"agree": 21, "disagree": 0, "too_close_to_tell": 10}, "on_each_pair's_order": {"agree": 294, "disagree": 0, "too_close_to_tell": 171}, "mean_difference": 0.00148, "mean_absolute_difference_as_percent_of_the_mean_size": 6.1, "mean_absolute_difference_in_changes_between_members_as_percent_of_their_mean_size": 8.0}}}, {"quantity": "the barrier of the step through the defect, as the mean of its two directions, less the clean wall's, in eV", "methods_and_checks": ["Plane-wave PAW DFT at 0 K in the DFT code. The structures are r²SCAN+rVV10's, and the other methods are single points on those, scaled to their own lattices. These barriers are for a periodic cell, and none has been checked against a measurement. In AlN eight defects' effects on one changed by 100% of their mean size, on average, in a cell of twice the area. The wall was held flat, so that all the rows of atoms in one plane reverse together. A wall that moves row by row meets lower barriers."], "members": [{"member": "B in place of Al, neutral", "r²SCAN+rVV10": -0.035, "r²SCAN": -0.044, "PBEsol": -0.017, "LDA": -0.014, "HSE06": -0.034}, {"member": "Ba in place of Al, with a charge of −1", "note": "The lowest place is at an end of the range, so a deeper one may lie beyond it.", "r²SCAN+rVV10": 0.073, "r²SCAN": 0.078, "PBEsol": 0.056, "LDA": 0.061, "HSE06": 0.073}, {"member": "Be in place of Al, with a charge of −1", "r²SCAN+rVV10": -0.106, "r²SCAN": -0.11, "PBEsol": -0.083, "LDA": -0.091, "HSE06": -0.102}, {"member": "Ca in place of Al, with a charge of −1", "r²SCAN+rVV10": -0.194, "r²SCAN": -0.183, "PBEsol": -0.182, "LDA": -0.204, "HSE06": -0.175}, {"member": "Cd in place of Al, with a charge of −1", "r²SCAN+rVV10": -0.064, "r²SCAN": -0.054, "PBEsol": -0.057, "LDA": -0.063, "HSE06": -0.045}, {"member": "Ce in place of Al, with a charge of +1", "r²SCAN+rVV10": -0.453, "r²SCAN": -0.451, "PBEsol": -0.416, "LDA": -0.433, "HSE06": -0.456}, {"member": "Cr in place of Al, neutral", "note": "In LDA the filled and empty levels of one structure lie only 0.08 eV apart, so its charges may not be where they are named.", "r²SCAN+rVV10": -0.197, "r²SCAN": -0.191, "PBEsol": -0.157, "LDA": -0.161, "HSE06": -0.176}, {"member": "Er in place of Al, neutral", "r²SCAN+rVV10": -0.191, "r²SCAN": -0.183, "PBEsol": -0.185, "LDA": -0.196, "HSE06": -0.182}, {"member": "Fe in place of Al, neutral", "r²SCAN+rVV10": -0.08, "r²SCAN": -0.078, "PBEsol": -0.089, "LDA": -0.092, "HSE06": -0.072}, {"member": "Ga in place of Al, neutral", "r²SCAN+rVV10": 0.004, "r²SCAN": 0.006, "PBEsol": 0.004, "LDA": 0.006, "HSE06": 0.008}, {"member": "Gd in place of Al, neutral", "r²SCAN+rVV10": -0.19, "r²SCAN": -0.182, "PBEsol": -0.186, "LDA": -0.195, "HSE06": -0.181}, {"member": "Ge in place of Al, with a charge of +1", "r²SCAN+rVV10": 0.222, "r²SCAN": 0.225, "PBEsol": 0.206, "LDA": 0.208, "HSE06": 0.248}, {"member": "Hf in place of Al, with a charge of +1", "r²SCAN+rVV10": -0.264, "r²SCAN": -0.259, "PBEsol": -0.247, "LDA": -0.258, "HSE06": -0.267}, {"member": "In in place of Al, neutral", "r²SCAN+rVV10": -0.04, "r²SCAN": -0.033, "PBEsol": -0.036, "LDA": -0.038, "HSE06": -0.028}, {"member": "La in place of Al, neutral", "note": "The lowest place is at an end of the range, so a deeper one may lie beyond it.", "r²SCAN+rVV10": -0.186, "r²SCAN": -0.18, "PBEsol": -0.182, "LDA": -0.189, "HSE06": -0.179}, {"member": "Li in place of Al, with a charge of −2", "r²SCAN+rVV10": -0.359, "r²SCAN": -0.354, "PBEsol": -0.317, "LDA": -0.345, "HSE06": -0.345}, {"member": "Lu in place of Al, neutral", "r²SCAN+rVV10": -0.18, "r²SCAN": -0.172, "PBEsol": -0.173, "LDA": -0.184, "HSE06": -0.172}, {"member": "Mg in place of Al, with a charge of −1", "r²SCAN+rVV10": -0.11, "r²SCAN": -0.104, "PBEsol": -0.096, "LDA": -0.108, "HSE06": -0.101}, {"member": "Mn in place of Al, with a charge of −1", "r²SCAN+rVV10": -0.1, "r²SCAN": -0.094, "PBEsol": -0.09, "LDA": -0.099, "HSE06": -0.087}, {"member": "Nd in place of Al, neutral", "r²SCAN+rVV10": -0.18, "r²SCAN": -0.173, "PBEsol": -0.178, "LDA": -0.185, "HSE06": -0.174}, {"member": "Sc in place of Al, neutral", "r²SCAN+rVV10": -0.17, "r²SCAN": -0.162, "PBEsol": -0.162, "LDA": -0.174, "HSE06": -0.162}, {"member": "Si in place of Al, with a charge of +1", "r²SCAN+rVV10": 0.586, "r²SCAN": 0.591, "PBEsol": 0.544, "LDA": 0.55, "HSE06": 0.608}, {"member": "Sn in place of Al, with a charge of +1", "r²SCAN+rVV10": -0.119, "r²SCAN": -0.117, "PBEsol": -0.107, "LDA": -0.114, "HSE06": -0.111}, {"member": "Sr in place of Al, with a charge of −1", "note": "The lowest place is at an end of the range, so a deeper one may lie beyond it.", "r²SCAN+rVV10": -0.109, "r²SCAN": -0.096, "PBEsol": -0.11, "LDA": -0.124, "HSE06": -0.094}, {"member": "Ta in place of Al, with a charge of +2", "r²SCAN+rVV10": -0.39, "r²SCAN": -0.392, "PBEsol": -0.357, "LDA": -0.374, "HSE06": -0.4}, {"member": "Ti in place of Al, with a charge of +1", "r²SCAN+rVV10": -0.237, "r²SCAN": -0.239, "PBEsol": -0.223, "LDA": -0.231, "HSE06": -0.242}, {"member": "Y in place of Al, neutral", "r²SCAN+rVV10": -0.201, "r²SCAN": -0.193, "PBEsol": -0.196, "LDA": -0.206, "HSE06": -0.194}, {"member": "Yb in place of Al, neutral", "r²SCAN+rVV10": -0.188, "r²SCAN": -0.18, "PBEsol": -0.181, "LDA": -0.192, "HSE06": -0.179}, {"member": "Zn in place of Al, with a charge of −1", "r²SCAN+rVV10": -0.085, "r²SCAN": -0.079, "PBEsol": -0.073, "LDA": -0.08, "HSE06": -0.071}, {"member": "Zr in place of Al, with a charge of +1", "r²SCAN+rVV10": -0.305, "r²SCAN": -0.301, "PBEsol": -0.286, "LDA": -0.299, "HSE06": -0.306}, {"member": "a vacancy of Al, with a charge of −3", "r²SCAN+rVV10": -0.783, "r²SCAN": -0.77, "PBEsol": -0.7, "LDA": -0.744, "HSE06": -0.747}], "agreement": {"margin": 0.02, "all methods": {"on_each_member's_sign": {"agree": 29, "disagree": 0, "too_close_to_tell": 2}, "on_each_pair's_order": {"agree": 396, "disagree": 0, "too_close_to_tell": 69}}, "r²SCAN against r²SCAN+rVV10": {"on_each_member's_sign": {"agree": 30, "disagree": 0, "too_close_to_tell": 1}, "on_each_pair's_order": {"agree": 406, "disagree": 0, "too_close_to_tell": 59}, "mean_difference": 0.00506, "mean_absolute_difference_as_percent_of_the_mean_size": 3.0, "mean_absolute_difference_in_changes_between_members_as_percent_of_their_mean_size": 2.4}, "PBEsol against r²SCAN+rVV10": {"on_each_member's_sign": {"agree": 29, "disagree": 0, "too_close_to_tell": 2}, "on_each_pair's_order": {"agree": 403, "disagree": 0, "too_close_to_tell": 62}, "mean_difference": 0.0115, "mean_absolute_difference_as_percent_of_the_mean_size": 8.2, "mean_absolute_difference_in_changes_between_members_as_percent_of_their_mean_size": 10.1}, "LDA against r²SCAN+rVV10": {"on_each_member's_sign": {"agree": 29, "disagree": 0, "too_close_to_tell": 2}, "on_each_pair's_order": {"agree": 405, "disagree": 0, "too_close_to_tell": 60}, "mean_difference": 0.00203, "mean_absolute_difference_as_percent_of_the_mean_size": 5.2, "mean_absolute_difference_in_changes_between_members_as_percent_of_their_mean_size": 7.4}, "HSE06 against r²SCAN+rVV10": {"on_each_member's_sign": {"agree": 30, "disagree": 0, "too_close_to_tell": 1}, "on_each_pair's_order": {"agree": 405, "disagree": 0, "too_close_to_tell": 60}, "mean_difference": 0.00923, "mean_absolute_difference_as_percent_of_the_mean_size": 5.2, "mean_absolute_difference_in_changes_between_members_as_percent_of_their_mean_size": 5.0}}}, {"quantity": "the highest climb to pass the defect, in the harder direction, less the clean wall's barrier, in eV", "methods_and_checks": ["Plane-wave PAW DFT at 0 K in the DFT code. The structures are r²SCAN+rVV10's, and the other methods are single points on those, scaled to their own lattices. These barriers are for a periodic cell, and none has been checked against a measurement. In AlN eight defects' effects on one changed by 100% of their mean size, on average, in a cell of twice the area. The wall was held flat, so that all the rows of atoms in one plane reverse together. A wall that moves row by row meets lower barriers."], "members": [{"member": "B in place of Al, neutral", "r²SCAN+rVV10": 0.212, "r²SCAN": 0.219, "PBEsol": 0.194, "LDA": 0.192, "HSE06": 0.218}, {"member": "Ba in place of Al, with a charge of −1", "note": "The lowest place is at an end of the range, so a deeper one may lie beyond it.", "r²SCAN+rVV10": 0.483, "r²SCAN": 0.491, "PBEsol": 0.406, "LDA": 0.414, "HSE06": 0.47}, {"member": "Be in place of Al, with a charge of −1", "r²SCAN+rVV10": 0.145, "r²SCAN": 0.147, "PBEsol": 0.129, "LDA": 0.132, "HSE06": 0.144}, {"member": "Ca in place of Al, with a charge of −1", "r²SCAN+rVV10": 0.157, "r²SCAN": 0.169, "PBEsol": 0.138, "LDA": 0.13, "HSE06": 0.162}, {"member": "Cd in place of Al, with a charge of −1", "r²SCAN+rVV10": 0.251, "r²SCAN": 0.258, "PBEsol": 0.221, "LDA": 0.222, "HSE06": 0.252}, {"member": "Ce in place of Al, with a charge of +1", "r²SCAN+rVV10": 0.108, "r²SCAN": 0.097, "PBEsol": 0.166, "LDA": 0.162, "HSE06": 0.115}, {"member": "Cr in place of Al, neutral", "note": "In LDA the filled and empty levels of one structure lie only 0.08 eV apart, so its charges may not be where they are named.", "r²SCAN+rVV10": 0.26, "r²SCAN": 0.258, "PBEsol": 0.253, "LDA": 0.263, "HSE06": 0.262}, {"member": "Er in place of Al, neutral", "r²SCAN+rVV10": 0.117, "r²SCAN": 0.122, "PBEsol": 0.087, "LDA": 0.087, "HSE06": 0.11}, {"member": "Fe in place of Al, neutral", "r²SCAN+rVV10": 0.088, "r²SCAN": 0.087, "PBEsol": 0.08, "LDA": 0.082, "HSE06": 0.074}, {"member": "Ga in place of Al, neutral", "r²SCAN+rVV10": 0.121, "r²SCAN": 0.121, "PBEsol": 0.106, "LDA": 0.109, "HSE06": 0.114}, {"member": "Gd in place of Al, neutral", "r²SCAN+rVV10": 0.15, "r²SCAN": 0.154, "PBEsol": 0.114, "LDA": 0.116, "HSE06": 0.14}, {"member": "Ge in place of Al, with a charge of +1", "r²SCAN+rVV10": 0.305, "r²SCAN": 0.307, "PBEsol": 0.278, "LDA": 0.289, "HSE06": 0.325}, {"member": "Hf in place of Al, with a charge of +1", "r²SCAN+rVV10": 0.03, "r²SCAN": 0.022, "PBEsol": 0.048, "LDA": 0.051, "HSE06": 0.04}, {"member": "In in place of Al, neutral", "r²SCAN+rVV10": 0.217, "r²SCAN": 0.219, "PBEsol": 0.194, "LDA": 0.199, "HSE06": 0.211}, {"member": "La in place of Al, neutral", "note": "The lowest place is at an end of the range, so a deeper one may lie beyond it.", "r²SCAN+rVV10": 0.217, "r²SCAN": 0.219, "PBEsol": 0.17, "LDA": 0.176, "HSE06": 0.2}, {"member": "Li in place of Al, with a charge of −2", "r²SCAN+rVV10": 0.12, "r²SCAN": 0.112, "PBEsol": 0.132, "LDA": 0.14, "HSE06": 0.123}, {"member": "Lu in place of Al, neutral", "r²SCAN+rVV10": 0.096, "r²SCAN": 0.101, "PBEsol": 0.07, "LDA": 0.069, "HSE06": 0.093}, {"member": "Mg in place of Al, with a charge of −1", "r²SCAN+rVV10": 0.041, "r²SCAN": 0.047, "PBEsol": 0.04, "LDA": 0.029, "HSE06": 0.045}, {"member": "Mn in place of Al, with a charge of −1", "r²SCAN+rVV10": 0.101, "r²SCAN": 0.105, "PBEsol": 0.078, "LDA": 0.068, "HSE06": 0.107}, {"member": "Nd in place of Al, neutral", "r²SCAN+rVV10": 0.197, "r²SCAN": 0.199, "PBEsol": 0.153, "LDA": 0.158, "HSE06": 0.182}, {"member": "Sc in place of Al, neutral", "r²SCAN+rVV10": 0.069, "r²SCAN": 0.06, "PBEsol": 0.087, "LDA": 0.093, "HSE06": 0.071}, {"member": "Si in place of Al, with a charge of +1", "r²SCAN+rVV10": 0.591, "r²SCAN": 0.591, "PBEsol": 0.555, "LDA": 0.565, "HSE06": 0.611}, {"member": "Sn in place of Al, with a charge of +1", "r²SCAN+rVV10": 0.127, "r²SCAN": 0.126, "PBEsol": 0.116, "LDA": 0.116, "HSE06": 0.113}, {"member": "Sr in place of Al, with a charge of −1", "note": "The lowest place is at an end of the range, so a deeper one may lie beyond it.", "r²SCAN+rVV10": 0.328, "r²SCAN": 0.339, "PBEsol": 0.27, "LDA": 0.27, "HSE06": 0.322}, {"member": "Ta in place of Al, with a charge of +2", "r²SCAN+rVV10": 0.029, "r²SCAN": 0.026, "PBEsol": 0.046, "LDA": 0.049, "HSE06": 0.037}, {"member": "Ti in place of Al, with a charge of +1", "r²SCAN+rVV10": 0.084, "r²SCAN": 0.081, "PBEsol": 0.095, "LDA": 0.099, "HSE06": 0.087}, {"member": "Y in place of Al, neutral", "r²SCAN+rVV10": 0.114, "r²SCAN": 0.118, "PBEsol": 0.092, "LDA": 0.094, "HSE06": 0.101}, {"member": "Yb in place of Al, neutral", "r²SCAN+rVV10": 0.104, "r²SCAN": 0.109, "PBEsol": 0.079, "LDA": 0.077, "HSE06": 0.099}, {"member": "Zn in place of Al, with a charge of −1", "r²SCAN+rVV10": 0.068, "r²SCAN": 0.072, "PBEsol": 0.061, "LDA": 0.054, "HSE06": 0.074}, {"member": "Zr in place of Al, with a charge of +1", "r²SCAN+rVV10": 0.055, "r²SCAN": 0.05, "PBEsol": 0.076, "LDA": 0.081, "HSE06": 0.066}, {"member": "a vacancy of Al, with a charge of −3", "r²SCAN+rVV10": 0.43, "r²SCAN": 0.403, "PBEsol": 0.45, "LDA": 0.469, "HSE06": 0.426}], "agreement": {"margin": 0.02, "all methods": {"on_each_member's_sign": {"agree": 31, "disagree": 0}, "on_each_pair's_order": {"agree": 352, "disagree": 15, "too_close_to_tell": 98}}, "r²SCAN against r²SCAN+rVV10": {"on_each_member's_sign": {"agree": 31, "disagree": 0}, "on_each_pair's_order": {"agree": 400, "disagree": 0, "too_close_to_tell": 65}, "mean_difference": 0.000452, "mean_absolute_difference_as_percent_of_the_mean_size": 3.1, "mean_absolute_difference_in_changes_between_members_as_percent_of_their_mean_size": 5.7}, "PBEsol against r²SCAN+rVV10": {"on_each_member's_sign": {"agree": 31, "disagree": 0}, "on_each_pair's_order": {"agree": 366, "disagree": 4, "too_close_to_tell": 95}, "mean_difference": -0.0139, "mean_absolute_difference_as_percent_of_the_mean_size": 14.4, "mean_absolute_difference_in_changes_between_members_as_percent_of_their_mean_size": 21.8}, "LDA against r²SCAN+rVV10": {"on_each_member's_sign": {"agree": 31, "disagree": 0}, "on_each_pair's_order": {"agree": 361, "disagree": 7, "too_close_to_tell": 97}, "mean_difference": -0.0116, "mean_absolute_difference_as_percent_of_the_mean_size": 14.8, "mean_absolute_difference_in_changes_between_members_as_percent_of_their_mean_size": 22.4}, "HSE06 against r²SCAN+rVV10": {"on_each_member's_sign": {"agree": 31, "disagree": 0}, "on_each_pair's_order": {"agree": 395, "disagree": 0, "too_close_to_tell": 70}, "mean_difference": -0.000677, "mean_absolute_difference_as_percent_of_the_mean_size": 4.6, "mean_absolute_difference_in_changes_between_members_as_percent_of_their_mean_size": 8.0}}}]}